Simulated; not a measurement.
{"reaction": "MoH2Cp2 + F → MoHCp2 + HF", "what": "Abstraction in the gas: F takes H from Mo.", "abbreviations": {"Cp": "cyclopentadienyl, C5H5"}, "about": "One reaction of two uncharged molecules in the gas. The first is a precursor for atomic layer or chemical vapour deposition, a fragment of one or the product of its earlier exchanges, and the other a co-reactant, etchant, by-product or radical that it may meet. Such reactions run where doses overlap, and are only analogues of those on a surface. The reaction was listed by rule, so the same pair may react faster in another way, and its molecules may never have been made. Each is taken as a monomer, though some, such as BH3 and many of Al's, dimerise. Formulas show which atoms are joined, and no multiple bonds.", "method": {"program": "PySCF 2.15.1, in Gaussian basis sets with density fitting. Elements beyond Kr have scalar-relativistic core potentials, and lighter ones no relativity.", "search": "The learned potential OrbMol-v2 searched each molecule's shapes, conformers and spins. It sought the path from random guesses with the bonds half made, and by drawing the free molecules together, and followed each saddle down on both sides. Isomers of one complex are taken to interconvert freely.", "structures": "The lowest few forms of each molecule and the lowest path's saddles were relaxed in ωB97X-D3(BJ), in def2-TZVP with def2-SVP on C and H. So were that path's intermediates, and the reactants' complex and the deepest one where the potential binds them by over 34 kJ/mol, in one whole spin. That functional also gave the harmonic vibrations (by finite differences), the dipoles, the Mayer bond orders and the Hirshfeld charges, whose free atoms are spherical, spin-restricted Hartree–Fock ones.", "energies": "Single points on those structures in def2-TZVPD, with no counterpoise correction. ωB97M-V is the main method, and each molecule has the spin that is lowest in it. Open shells are unrestricted, and so is a singlet saddle, pair's complex or molecule with a partly filled d shell, where ωB97X-D3(BJ) finds that lower. Those states were tested for stability only in that functional, from which the others start. The d⁰ molecules of Cr, Ru and Os were tested too, unless a doubt says otherwise, but are taken as open shells only where all four functionals prefer that by 8 kJ/mol or more, since exact exchange favours it. Other singlet molecules are restricted and untested. r²SCAN has no exact exchange, and usually puts barriers too low. Spin–orbit coupling is left out, but for the levels of free O, OH and halogen atoms, which are from separate first-order PBE0 runs in our DFT code.", "thermal_terms": "Ideal gases at 1 bar, of rigid rotors with unscaled harmonic vibrations, each in one conformer. The entropy of modes under about 100 cm⁻¹ is damped by Grimme's formula. All the methods share these terms.", "rates": "Transition-state theory from the free reactants over each saddle, with Eckart's tunnelling. That is in series with their meeting, as hard spheres 5 Å across, and with the products' parting, by detailed balance with such a meeting (or for a single product, with its falling apart at kT/h). They're forward rates, in the limit of high pressure, with any complex in a steady state. An error of 10 kJ/mol changes one eightfold at 300 °C. The shared entropies' error can be tenfold too, and isn't in the spread."}, "known_errors": ["Against measurements on small molecules, ωB97M-V missed three of our five marks. Its reaction enthalpies are off by 7 kJ/mol on average (8%) in 27 cases with no transition metal, which passed, and by 20 (24%) in 14 with one, which missed. Its 16 rates of abstraction are off threefold on average, which passed. Its 12 other rates are off twentyfold, and their changes between like cases by 106%, which missed. The worst are its only two of transition metals: Ti(NMe2)4 with NH3 is ten million times too slow, for no known reason, and Fe(CO)4 with H2, which changes spin, 20,000 times too fast. Its 20 activation energies are off by 7 kJ/mol (42%), which missed. In that order CCSD(T), which lacks that Ti case, is off by 6%, 16%, elevenfold, eightfold and 21%. Four more cases have no calculated rate. Nearly all the rates are of silanes and germanes, and none is of Mo, W, Ru, Rh or Ir, nor of an exchange between centres, a silylation, an addition to an oxo or a transfer of O.", "In 47 random cases with a rate, most of them small, a separate search from other random starts gave one over ten times higher in 1 (2%), by 300,000 times, and over ten times lower in 2.", "DFT refines only the potential's lowest saddle for a stage, unless that fails. "], "molecules": {"MoH2Cp2": {"spin": "singlet", "reacting_bonds": ["Mo–H 1.67 Å, order 0.84"], "charges_e": ["Mo +0.35"], "dipole_D": 1.38, "symmetry_number": 2}, "F": {"spin": "doublet", "dipole_D": 0.0, "symmetry_number": 1}, "MoHCp2": {"spin": "doublet", "charges_e": ["Mo +0.36"], "dipole_D": 0.87, "symmetry_number": 2}, "HF": {"spin": "singlet", "reacting_bonds": ["F–H 0.93 Å, order 0.97"], "charges_e": ["F -0.22"], "dipole_D": 1.9, "symmetry_number": 1}}, "reaction_enthalpy_at_298_K_kJ_mol": {"ωB97M-V": -283.9, "PW6B95-D3(BJ)": -279.6, "PBE0-D3(BJ)": -277.5, "r²SCAN-D4": -274.8, "range": "9.1 kJ/mol, 3% of their mean size", "signs": "agree"}, "of_which_zero_point_kJ_mol": -1.1, "reaction_entropy_at_298_K_J_mol_K": 25.6, "ωB97M-V_reaction_free_energy_at_1_bar_kJ_mol": {"100 °C": -293.2, "200 °C": -295.5, "300 °C": -297.6, "400 °C": -299.6}, "paths": [{"whole_spin": "doublet", "tries": 224, "path": "The lowest found. A lower one may exist.", "stages": [{"saddle_between": "the reactants' complex and the products' complex, by descents in DFT", "imaginary_mode_cm-1": "678i", "enthalpy_over_the_free_reactants_at_298_K_kJ_mol": {"ωB97M-V": -193.4, "PW6B95-D3(BJ)": -196.5, "PBE0-D3(BJ)": -190.6, "r²SCAN-D4": -214.3, "range": "23.7 kJ/mol, 12% of their mean size", "signs": "agree"}, "of_which_zero_point_kJ_mol": -0.1, "entropy_at_298_K_J_mol_K": -115.1, "parting": ["Mo–H 1.68 Å, order 0.67"], "forming": ["F–H 1.60 Å, order 0.15"], "other_bonds_between_the_two": ["Mo–F 2.60 Å, order 0.36"], "charge_on_the_first_reactants_atoms_e": 0.44, "spin_on_them": 0.83, "structure_Å": "Mo 0.00 0.00 0.00; C 2.30 -0.11 0.26; H 2.96 -0.54 -0.49; C 1.91 1.25 0.34; H 2.20 2.04 -0.35; C 1.06 1.39 1.48; H 0.59 2.32 1.81; C 0.93 0.12 2.10; H 0.30 -0.13 2.95; C 1.67 -0.82 1.34; H 1.76 -1.88 1.56; C -1.73 1.48 -0.23; H -1.78 2.39 0.36; C -2.29 0.22 0.13; H -2.77 -0.04 1.07; C -1.99 -0.70 -0.91; H -2.27 -1.75 -0.91; C -1.28 0.00 -1.93; H -0.93 -0.42 -2.87; C -1.11 1.34 -1.51; H -0.59 2.13 -2.06; H 0.70 -0.92 -1.19; H -0.19 -1.65 0.23; F -1.03 -1.78 1.59"}], "lowest_complexes_found": [{"what": "the products' complex", "enthalpy_over_the_free_reactants_at_298_K_kJ_mol": {"ωB97M-V": -322.9, "PW6B95-D3(BJ)": -317.2, "PBE0-D3(BJ)": -318.5, "r²SCAN-D4": -317.3, "range": "5.7 kJ/mol, 2% of their mean size", "signs": "agree"}, "entropy_at_298_K_J_mol_K": -96.1, "parting": ["Mo–H 2.52 Å, order 0.07"], "forming": ["F–H 0.96 Å, order 0.89"], "charge_on_the_first_reactants_atoms_e": 0.26, "spin_on_them": 1.0}, {"what": "the reactants' complex", "enthalpy_over_the_free_reactants_at_298_K_kJ_mol": {"ωB97M-V": -236.2, "PW6B95-D3(BJ)": -236.8, "PBE0-D3(BJ)": -229.6, "r²SCAN-D4": -261.9, "range": "32.3 kJ/mol, 13% of their mean size", "signs": "agree"}, "entropy_at_298_K_J_mol_K": -102.8, "parting": ["Mo–H 1.66 Å, order 0.84"], "forming": ["F–H 2.25 Å, order 0.00"], "other_bonds_between_the_two": ["Mo–F 1.99 Å, order 0.73"], "charge_on_the_first_reactants_atoms_e": 0.36, "spin_on_them": 0.99}]}], "rates": {"°C": [100, 200, 300, 400], "log10_rate_constant_cm3_per_molecule_and_s": {"ωB97M-V": [-9.3, -9.2, -9.2, -9.1], "PW6B95-D3(BJ)": [-9.3, -9.2, -9.2, -9.1], "PBE0-D3(BJ)": [-9.3, -9.2, -9.2, -9.1], "r²SCAN-D4": [-9.3, -9.2, -9.2, -9.1], "range": [0.0, 0.0, 0.0, 0.0]}, "ωB97M-V_log10_chance_per_collision": [0.0, 0.0, 0.0, 0.0], "ωB97M-V_limited_at_300_°C_by": "the reactants' meeting, so this is only a ceiling, and the need to line up can make the real rate far lower", "ωB97M-V_tunnelling_factor_at_the_highest_saddle": [1.0, 1.0, 1.0, 1.0]}, "doubts": ["Some of these results are doubtful; see the notes after them."], "notes_on_the_results": {"doubts": ["Its highest saddle lies below the free reactants in electronic energy, where transition-state theory overstates the rate. No barrier was sought on the way into the complex before it."]}, "run_times": ["search over shapes, conformers and spins, with the learned potential OrbMol-v2, 3 runs (2 to 23 atoms): 12 to 190 s each on 4 vCPUs (AMD EPYC, Intel Xeon).", "ωB97X-D3(BJ) relaxations and vibrations, and single points in four functionals, in PySCF, 2 runs (22 to 23 atoms): 2,501 to 4,331 s each on 8 vCPUs (AMD EPYC).", "ωB97X-D3(BJ) relaxations and vibrations, and single points in four functionals, in PySCF, 2 runs (1 to 2 atoms): 7 to 10 s each on 4 vCPUs (AMD EPYC, Intel Xeon).", "search for a reaction's path, with the learned potential OrbMol-v2, 2 runs (24 atoms): 684 to 1,010 s each on 16 vCPUs (Intel Xeon).", "ωB97X-D3(BJ) saddle search and vibrations, and single points in four functionals, in PySCF (24 atoms): 12,658 s on 8 vCPUs (AMD EPYC).", "ωB97X-D3(BJ) relaxation of a complex, its vibrations, and single points in four functionals, in PySCF, 2 runs (24 atoms): 6,091 to 7,727 s each on 8 vCPUs (AMD EPYC)."]}